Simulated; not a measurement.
{"material": "C2/c Y₂GeO₅(10-1) on F-43m InSb(100)", "family": "junctions of semiconductors and insulators", "design": {"substrate": "InSb", "film": "Y2GeO5", "fit": 1}, "method": "One abrupt interface between two stoichiometric slabs in vacuum, at 0 K, with the film strained to the substrate. Indices are on the axes of each space group's standard setting. Each crystal was relaxed beforehand in r²SCAN+rVV10 in VASP. The learned potential PET-MAD ranked its faces and endings, and with D3 chose the arrangement, and but for magnetic metals and some other magnets set the film's thinning and inner displacements and each slab's far face, which DFT holds as they are. r²SCAN+rVV10 in our DFT code (PAW, 480 eV, dipole correction) relaxed up to 6 Å on each side of the interface, and the same atoms of each slab alone, for up to three pairs of endings. The values are those of the pair with the highest work of separation less the cost of its two cuts, which is the potential's less what the bare slabs gain in DFT. Band edges are those of the unstrained bulk crystals in HSE06, plus any spin–orbit shift from r²SCAN in VASP, lined up by the atoms' potentials in each slab's middle, and followed to the interface along any field there.", "check_against_measurements": {"summary": "The valence offsets were compared with published measurements on 103 pairs, whatever face was measured, and the conduction offsets on 40, many of them derived from measured gaps. They were 0.91 and 0.93 eV off (root mean square). Half of the valence offsets were within 0.38 eV, but 19 missed by over 1 eV, and the worst by 3.9 eV. Sorted afterwards, those with a face that is said to be made neutral by a partly filled plane, or with a warning of a field, did no better than predicting no change, and those with a gap of over 6 eV were about 1.2 eV off. The work and the dipole are unchecked. About a fifth of the library was added after this comparison: most of its magnets, ordered alloys and semimetals, every crystal of over 24 atoms, and those with Pr, Nd or a noble gas.", "properties": {"valence offset": {"bar": "missed, with a mean error in a change of 0.92 eV, against a bar of 0.35 and 1.76 for predicting no change", "least_change_taken_as_resolved": "0.95 eV"}, "conduction offset": {"bar": "missed, with a mean error in a change of 0.70 eV, against a bar of 0.35 and 1.42 for predicting no change", "least_change_taken_as_resolved": "0.95 eV"}}}, "known_limit": "Our DFT code often warns that a k-mesh, which is shifted off Γ, lacks the crystal's symmetry. For 107 bulk crystals with that warning, the HSE06 gaps were within 0.1 eV of VASP's. Its effect on the slabs is untested.", "warnings": ["Only those faces of Y₂GeO₅ that have small cells were tried, so it may have one of lower energy.", "Nothing tests how far the two crystals would react in time, or whether this interface could be grown. Other faces, endings or oxygen contents can give very different values."], "caution": "Some of these results are doubtful; see the notes after them.", "substrate": {"formula": "InSb", "space_group": "F-43m", "lattice_lengths_A": [6.528, 6.528, 6.528], "face": "(100)", "cells_in_the_ending": 2, "outer_planes_before_relaxing": "In, Sb₂ at 1.6 Å", "on_the_relaxed_bare_face": "each element's outermost atom lies at a depth of 0.0 Å for In and 0.1 Å for Sb", "hse06_gap_eV": 0.09, "r2scan_rvv10_gap_without_spin_orbit_coupling_eV": 0.09, "spin_orbit_coupling_included": true, "bare_ionisation_energy_eV": 4.37, "bare_electron_affinity_eV": 4.29}, "film": {"formula": "Y2GeO5", "space_group": "C2/c", "lattice_lengths_A": [14.874, 6.804, 10.409], "face": "(10-1)", "cells_in_the_ending": 1, "outer_planes_before_relaxing": "O₂, Y₂O₂ at 0.4 Å, Ge₂O₂ at 1.0 Å, Y₂O₂ at 1.9 Å", "on_the_relaxed_bare_face": "each element's outermost atom lies at a depth of 0.0 Å for O, 0.6 Å for Y and 0.9 Å for Ge", "note": "The lattice lengths are the unstrained crystal's, and the bare levels the strained film's.", "hse06_gap_eV": 5.86, "r2scan_rvv10_gap_without_spin_orbit_coupling_eV": 4.73, "spin_orbit_coupling_included": true, "bare_ionisation_energy_eV": 7.44, "bare_electron_affinity_eV": 1.58}, "fit": "1 cell of Y₂GeO₅(10-1) on 4 of InSb(100), with [010] along [001], in 85.2 Å² and 184 atoms; the film is strained by +1.4% and −4.1% in the plane and +0.7% along its normal", "values": {"valence_offset_eV": -3.93, "conduction_offset_eV": 1.84, "work_of_separation_J_per_m2": 0.7, "shortest_distance_across_A": 2.23, "interface_dipole_eV": -0.86, "alignment": "straddling (type I), with the lower conduction edge in InSb and the higher valence edge in InSb"}, "standard_errors": {}, "definitions": {"valence_offset_eV": "The film's valence edge less the substrate's.", "conduction_offset_eV": "The film's conduction edge less the substrate's.", "work_of_separation_J_per_m2": "The energy to part the interface into two relaxed slabs, with the film still strained.", "shortest_distance_across_A": "The shortest distance between an atom of the substrate and one of the film.", "interface_dipole_eV": "How far joining raises the film's levels against the substrate's, from where a common vacuum level puts them."}, "search": ["the learned potential PET-MAD, with D3's dispersion, relaxed 32 placings of 2 pairs of endings, and has a work of separation of 0.73 J/m² for this one", "InSb(100) is made neutral by a partly filled outer plane, and ends, before relaxing and in 2 cells of its face, in In, Sb₂ at 1.6 Å", "Y₂GeO₅ ends, before relaxing and in one cell of its face, in O₂, Y₂O₂ at 0.4 Å, Ge₂O₂ at 1.0 Å, Y₂O₂ at 1.9 Å"], "other_endings": ["in the same DFT with InSb ending in Sb, In₂ at 1.6 Å, which ranks 0.27 J/m² behind: valence offset −3.68 eV, conduction offset +2.09 eV, dipole −0.85 eV and work of separation 0.70 J/m², with a bare ionisation energy of 4.61 eV for InSb and O–In nearest across (its joined cell's furthest atom, of Sb, moved 2.87 Å; less sure, for states deep in a bare slab's gap, a rearranged joined cell and a rearranged bare slab)"], "bonding": "shortest distance across 2.23 Å (O–In, the film's atom first); contacts within 1.17 times their covalent radii and 0.7 Å of both atoms' shortest: O–In 3.5 per nm² at 2.23–2.31 Å, Y–Sb 4.7 per nm² at 3.10–3.78 Å", "structure": {"cell_A": [[4.616, 4.616, 0.0], [-9.231, 9.231, 0.0], [0.0, 0.0, 56.0]], "symbols": "In Sb Sb In In Sb Sb In In Sb Sb In In Sb Sb In In Sb Sb In In Sb Sb In In Sb Sb In In Sb Sb In In Sb Sb In In Sb Sb In In Sb Sb In In Sb Sb In In Sb Sb In In Sb Sb In O O O O Y Y O O Ge Ge Y Y O O O O O O O O Y Y Ge Ge O O Y Y O O O O O O O O Y Y O O Ge Ge Y Y O O O O O O O O Y Y Ge Ge O O Y Y O O O O O O O O Y Y O O Ge Ge Y Y O O O O O O O O Y Y Ge Ge O O Y Y O O O O O O O O Y Y O O Ge Ge Y Y O O O O O O O O Y Y Ge Ge O O Y Y O O O O", "substrate_atoms": 56, "positions_from_the_learned_potential_A": [[-2.29, 6.9, 7.26], [-0.36, 2.31, 7.23], [0.4, 6.92, 7.23], [-9.23, 9.23, 8.93], [0.0, 4.61, 8.93], [2.31, 4.6, 10.58], [-2.3, 4.63, 10.58], [-2.31, 6.92, 12.2], [-2.31, 2.31, 12.2], [0.0, 2.31, 13.83], [0.0, 6.92, 13.83], [-9.23, 9.23, 15.46], [0.0, 4.62, 15.46], [2.31, 4.62, 17.09], [-2.31, 4.62, 17.09], [-6.92, 11.54, 18.73], [-2.31, 2.31, 18.73], [-0.0, 2.31, 20.36], [0.0, 6.92, 20.36], [-9.23, 9.23, 21.99], [0.0, 4.62, 21.99], [2.28, 4.57, 23.62], [-2.3, 4.49, 23.58], [2.13, 2.32, 25.37], [2.27, 6.82, 25.33], [-0.14, 1.98, 27.15], [-0.14, 7.25, 26.72], [-0.4, 4.68, 27.84], [-6.9, 11.52, 7.26], [-4.98, 6.92, 7.23], [-4.21, 11.54, 7.23], [-4.61, 4.61, 8.93], [-4.61, 9.23, 8.93], [-2.3, 9.22, 10.58], [-6.92, 9.24, 10.58], [-6.92, 11.54, 12.2], [-6.92, 6.92, 12.2], [-4.62, 6.92, 13.83], [-4.62, 11.54, 13.83], [-4.62, 4.62, 15.46], [-4.62, 9.23, 15.46], [-2.31, 9.23, 17.09], [-6.92, 9.23, 17.09], [-2.31, 6.92, 18.73], [-2.31, 11.54, 18.73], [-4.62, 6.92, 20.36], [-4.62, 11.54, 20.36], [-4.62, 4.62, 21.99], [-4.62, 9.23, 21.99], [-2.31, 9.28, 23.6], [-6.91, 9.33, 23.59], [-2.35, 6.84, 25.08], [-6.74, 7.05, 25.21], [-4.48, 6.66, 26.97], [-4.58, 11.97, 26.64], [-3.88, 9.34, 27.17], [-2.2, 4.48, 48.77], [-6.54, 9.37, 48.77], [-5.18, 5.44, 48.57], [1.73, 3.12, 48.56], [-0.62, 3.1, 48.17], [-5.15, 7.79, 48.17], [-3.49, 9.09, 47.92], [2.7, 6.04, 47.93], [-3.6, 5.0, 47.91], [-7.06, 10.77, 47.91], [3.74, 4.23, 47.16], [-1.67, 8.05, 47.16], [-3.35, 6.53, 47.04], [0.64, 1.28, 47.03], [-5.92, 11.27, 46.64], [0.52, 8.48, 46.64], [-3.44, 12.32, 46.61], [-0.53, 5.99, 46.62], [-1.24, 3.32, 46.04], [-5.38, 8.41, 46.04], [-4.02, 10.21, 46.09], [1.58, 6.58, 46.1], [-0.89, 4.89, 45.3], [-6.95, 8.05, 45.3], [3.28, 5.17, 45.27], [-2.61, 8.49, 45.27], [-4.03, 6.67, 44.81], [0.5, 1.97, 44.81], [0.66, 4.32, 44.69], [-6.4, 6.5, 44.7], [-2.06, 5.53, 44.23], [-7.58, 9.23, 44.22], [-4.26, 10.52, 43.81], [1.26, 6.81, 43.83], [2.3, 2.54, 43.48], [-4.59, 4.89, 43.46], [-2.28, 9.38, 43.28], [2.4, 4.83, 43.28], [-0.38, 1.57, 42.82], [-3.65, 7.55, 42.82], [-5.44, 11.2, 42.76], [0.57, 7.98, 42.76], [-2.3, 5.85, 42.0], [-7.92, 9.45, 42.0], [-5.05, 12.7, 41.92], [-0.92, 7.58, 41.92], [-2.94, 3.76, 41.46], [-5.84, 10.1, 41.46], [-0.38, 4.65, 41.48], [-6.71, 7.55, 41.47], [-2.89, 9.56, 41.03], [2.21, 5.44, 41.02], [-1.02, 2.56, 40.94], [-4.62, 8.2, 40.94], [-2.49, 11.05, 40.18], [0.73, 5.04, 40.18], [-2.93, 6.84, 40.12], [0.32, 0.85, 40.12], [3.58, 3.64, 39.66], [-1.1, 8.19, 39.66], [-5.62, 5.86, 39.45], [1.27, 3.52, 39.49], [-3.66, 11.73, 39.11], [0.08, 6.22, 39.1], [-1.23, 2.86, 38.69], [-4.97, 8.37, 38.7], [-3.88, 4.11, 38.35], [-6.16, 11.07, 38.32], [0.76, 1.72, 38.14], [-3.79, 6.4, 38.14], [-1.96, 7.76, 37.68], [4.02, 4.51, 37.68], [-2.4, 3.54, 37.62], [-5.61, 9.55, 37.63], [-3.87, 12.03, 36.87], [-0.26, 6.4, 36.86], [-2.0, 5.03, 36.78], [-7.1, 9.15, 36.78], [-4.51, 9.95, 36.33], [1.82, 7.05, 36.32], [-1.95, 10.83, 36.34], [0.95, 4.5, 36.33], [0.16, 1.9, 35.89], [-3.97, 7.01, 35.88], [-2.59, 8.75, 35.8], [3.04, 5.15, 35.8], [0.56, 3.39, 35.04], [-5.46, 6.61, 35.04], [-4.5, 13.03, 34.98], [-1.25, 7.04, 34.98], [-2.61, 5.21, 34.52], [-7.28, 9.76, 34.52], [2.09, 2.85, 34.38], [-4.91, 5.08, 34.37], [-0.63, 4.05, 33.97], [-6.13, 7.79, 33.97], [-2.8, 9.04, 33.57], [2.8, 5.39, 33.55], [-5.55, 10.24, 33.07], [-3.11, 3.49, 33.12], [-0.85, 7.9, 33.02], [-5.33, 12.61, 33.02], [-8.19, 9.46, 32.51], [-2.31, 6.09, 32.45], [-3.96, 9.72, 32.5], [2.03, 6.53, 32.53], [-0.95, 4.37, 31.71], [-6.43, 8.11, 31.71], [-3.58, 11.31, 31.84], [0.43, 6.12, 31.91], [-1.77, 2.32, 31.0], [-4.28, 8.68, 31.13], [0.91, 3.25, 31.23], [-5.41, 6.24, 31.05], [-1.39, 8.05, 30.74], [3.65, 4.06, 30.8], [0.56, 1.08, 30.53], [-3.17, 6.63, 30.52], [-1.14, 9.59, 29.89], [2.12, 3.68, 30.01], [-1.2, 5.47, 29.76], [-7.59, 8.52, 29.91], [-4.27, 11.49, 29.7], [0.6, 6.95, 29.79], [-4.03, 4.63, 29.54], [-6.65, 11.28, 29.52], [-2.59, 9.95, 28.96], [1.54, 4.99, 29.03]], "relaxed_positions_A": [[-2.29, 6.9, 7.26], [-0.36, 2.31, 7.23], [0.4, 6.92, 7.23], [-9.23, 9.23, 8.93], [0.0, 4.61, 8.93], [2.31, 4.6, 10.58], [-2.3, 4.63, 10.58], [-2.31, 6.92, 12.2], [-2.31, 2.31, 12.2], [0.0, 2.31, 13.83], [0.0, 6.92, 13.83], [-9.23, 9.23, 15.46], [0.0, 4.62, 15.46], [2.31, 4.62, 17.09], [-2.31, 4.62, 17.09], [-6.92, 11.54, 18.73], [-2.31, 2.31, 18.73], [0.0, 2.31, 20.36], [0.0, 6.92, 20.36], [-9.23, 9.23, 21.99], [0.0, 4.62, 21.99], [2.28, 4.56, 23.64], [-2.3, 4.48, 23.59], [2.11, 2.31, 25.38], [2.27, 6.82, 25.33], [-0.16, 1.98, 27.18], [-0.14, 7.25, 26.74], [-0.4, 4.68, 27.86], [-6.9, 11.52, 7.26], [-4.98, 6.92, 7.23], [-4.21, 11.54, 7.23], [-4.61, 4.61, 8.93], [-4.61, 9.23, 8.93], [-2.3, 9.22, 10.58], [-6.92, 9.24, 10.58], [-6.92, 11.54, 12.2], [-6.92, 6.92, 12.2], [-4.62, 6.92, 13.83], [-4.62, 11.54, 13.83], [-4.62, 4.62, 15.46], [-4.62, 9.23, 15.46], [-2.31, 9.23, 17.09], [-6.92, 9.23, 17.09], [-2.31, 6.92, 18.73], [-2.31, 11.54, 18.73], [-4.62, 6.92, 20.36], [-4.62, 11.54, 20.36], [-4.62, 4.62, 21.99], [-4.62, 9.23, 21.99], [-2.31, 9.26, 23.61], [-6.91, 9.31, 23.61], [-2.36, 6.84, 25.09], [-6.76, 7.02, 25.22], [-4.5, 6.68, 26.99], [-4.6, 11.97, 26.66], [-3.89, 9.34, 27.17], [-2.18, 4.48, 48.77], [-6.53, 9.36, 48.77], [-5.17, 5.43, 48.57], [1.75, 3.12, 48.56], [-0.61, 3.09, 48.17], [-5.14, 7.79, 48.17], [-3.47, 9.09, 47.93], [2.71, 6.04, 47.93], [-3.58, 5.0, 47.91], [-7.04, 10.77, 47.91], [3.75, 4.22, 47.16], [-1.66, 8.04, 47.16], [-3.33, 6.53, 47.04], [0.65, 1.28, 47.04], [-5.91, 11.26, 46.64], [0.53, 8.48, 46.64], [-3.43, 12.32, 46.61], [-0.52, 5.99, 46.62], [-1.23, 3.32, 46.04], [-5.36, 8.4, 46.04], [-4.01, 10.21, 46.09], [1.59, 6.57, 46.1], [-0.87, 4.89, 45.31], [-6.94, 8.05, 45.3], [3.3, 5.16, 45.27], [-2.6, 8.49, 45.27], [-4.02, 6.67, 44.82], [0.51, 1.97, 44.81], [0.68, 4.32, 44.69], [-6.38, 6.49, 44.7], [-2.05, 5.53, 44.23], [-7.57, 9.23, 44.22], [-4.24, 10.52, 43.81], [1.27, 6.81, 43.83], [2.32, 2.54, 43.49], [-4.57, 4.88, 43.46], [-2.27, 9.38, 43.28], [2.41, 4.82, 43.28], [-0.37, 1.57, 42.82], [-3.63, 7.55, 42.82], [-5.43, 11.2, 42.76], [0.59, 7.98, 42.76], [-2.28, 5.84, 42.0], [-7.91, 9.44, 42.0], [-5.03, 12.69, 41.92], [-0.9, 7.58, 41.92], [-2.93, 3.76, 41.46], [-5.82, 10.09, 41.46], [-0.36, 4.64, 41.48], [-6.7, 7.55, 41.47], [-2.87, 9.56, 41.03], [2.23, 5.44, 41.02], [-1.01, 2.56, 40.94], [-4.61, 8.19, 40.94], [-2.48, 11.05, 40.18], [0.74, 5.04, 40.18], [-2.92, 6.84, 40.12], [0.34, 0.85, 40.12], [3.59, 3.64, 39.66], [-1.08, 8.19, 39.66], [-5.61, 5.85, 39.45], [1.28, 3.52, 39.49], [-3.64, 11.73, 39.11], [0.09, 6.21, 39.1], [-1.22, 2.86, 38.69], [-4.95, 8.37, 38.7], [-3.87, 4.11, 38.35], [-6.14, 11.07, 38.32], [0.78, 1.71, 38.14], [-3.78, 6.4, 38.14], [-1.94, 7.75, 37.68], [4.03, 4.51, 37.68], [-2.38, 3.54, 37.62], [-5.6, 9.55, 37.63], [-3.85, 12.03, 36.87], [-0.25, 6.4, 36.86], [-1.99, 5.03, 36.78], [-7.09, 9.15, 36.78], [-4.5, 9.94, 36.33], [1.84, 7.05, 36.32], [-1.93, 10.83, 36.34], [0.96, 4.5, 36.34], [0.17, 1.9, 35.89], [-3.96, 7.01, 35.89], [-2.58, 8.74, 35.8], [3.05, 5.15, 35.81], [0.57, 3.39, 35.04], [-5.44, 6.61, 35.04], [-4.49, 13.02, 34.99], [-1.23, 7.03, 34.98], [-2.59, 5.21, 34.52], [-7.27, 9.76, 34.52], [2.11, 2.85, 34.38], [-4.89, 5.07, 34.37], [-0.63, 4.05, 33.98], [-6.12, 7.79, 33.99], [-2.8, 9.03, 33.57], [2.81, 5.4, 33.56], [-5.54, 10.24, 33.09], [-3.1, 3.48, 33.12], [-0.84, 7.9, 33.01], [-5.32, 12.62, 33.02], [-8.17, 9.46, 32.52], [-2.3, 6.1, 32.47], [-3.95, 9.73, 32.51], [2.03, 6.52, 32.54], [-0.94, 4.37, 31.71], [-6.42, 8.12, 31.71], [-3.57, 11.32, 31.87], [0.43, 6.12, 31.93], [-1.75, 2.31, 31.02], [-4.27, 8.69, 31.14], [0.92, 3.26, 31.23], [-5.4, 6.24, 31.07], [-1.39, 8.05, 30.75], [3.66, 4.06, 30.81], [0.58, 1.09, 30.54], [-3.16, 6.62, 30.53], [-1.12, 9.59, 29.9], [2.14, 3.67, 30.01], [-1.2, 5.47, 29.78], [-7.58, 8.51, 29.92], [-4.25, 11.48, 29.71], [0.61, 6.95, 29.81], [-4.0, 4.61, 29.6], [-6.63, 11.27, 29.54], [-2.57, 9.97, 28.96], [1.54, 4.98, 29.03]], "largest_force_eV_per_A": 0.071}, "notes_on_the_results": {"warnings": ["InSb's bare levels, and so the dipole, are those of its partly filled plane, and may be far from a real surface's. So may the line-up, where the crystals hardly bond.", "r²SCAN inverts InSb's bands, at least with spin–orbit coupling, so its shifts are those of its p and s levels at Γ, which were told apart once beforehand. Its edges are less sure for that.", "The joined cell has rearranged, moving an atom of In in InSb by 1.5 Å, and another search could end elsewhere.", "Alone, the slab of InSb has rearranged, moving an atom of In by 1.4 Å. Its bare levels are that slab's, and the work is measured against it."]}, "run_times": ["structure search with the learned potential PET-MAD and D3 (184 atoms): 886 s on 16 vCPUs (AMD EPYC).", "r²SCAN+rVV10 potentials and edges of a bulk crystal in our DFT code, 2 runs (2 to 32 atoms): 5 to 24 s each on 16 vCPUs (AMD EPYC, Intel Xeon).", "HSE06 band edges of a bulk crystal in our DFT code (2 atoms): 6 s on 16 vCPUs (AMD EPYC).", "HSE06 band edges of a bulk crystal in our DFT code (32 atoms): 8 s on 60 vCPUs (AMD EPYC).", "r²SCAN+rVV10 relaxation of a slab in our DFT code, 5 runs (56 to 184 atoms): 125 to 3,096 s each on 16 vCPUs (AMD EPYC, Intel Xeon).", "r²SCAN+rVV10 single point of a slab in our DFT code, 5 runs (56 to 184 atoms): 50 to 319 s each on 16 vCPUs (AMD EPYC, Intel Xeon)."]}